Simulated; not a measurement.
{"property": "local vibrational modes of a defect", "host": "zinc-blende GaAs", "formula": "GaAs", "defect": "an interstitial N", "symbol": "N_i", "charge": "+1", "space_group_of_the_host": "F-43m", "series": ["Local modes of an interstitial atom in zinc-blende GaAs", "Local modes of N_i in zinc-blende GaAs, by charge", "Local modes of N_i(+1) across hosts"], "method": "Every value is calculated by DFT, and not measured, in the plane-wave PAW program VASP 6.6.1, and is in the meta-GGA r²SCAN unless it's under another method's name. The cell has 64 sites, on the lattice of r²SCAN in our DFT code, with a shifted 2×2×2 k-mesh, a cutoff of 500 eV and the PAW files As_GW, Ga_d_GW and N_GW_new. Its charge has a uniform background, and its forces no correction for that. Each run began with a rough one in PBEsol, from neutral atoms, whose mismatch in charge can set off a BRMIX warning there. The form and spin that it starts from were the lowest at this charge in HSE06, in a search of many sites, shapes and spins in our DFT code, in which this charge is stable for some Fermi levels. That leaves out states whose carrier spreads into the host's bands. Such a search misses a lower form in about 4% of cases. r²SCAN relaxed that start, and moved the light atom (N#1) by ±0.02 Å along three axes. The other force constants began as the perfect supercell's in r²SCAN, with guessed springs for new bonds. Those that a local mode needs were then calculated, by further moves along it, until at least 95% of it lay along calculated moves. That analysis is by our own code. To compare methods, r²SCAN, the screened hybrid HSE06 and the GGAs PBEsol and RPBE were each set to relax the defect in a cell of 64 sites with one k-point, and to move it there along the highest of those modes, up to three (only the highest of a degenerate set), allowing for a small change in their shape. All keep that one lattice. Each method's own would change its values. There is no dispersion term, spin–orbit coupling, temperature or zero-point expansion of the lattice.", "lab_check": "For modes of heavier atoms, r²SCAN passed a check against 45 measured lines in semiconductors, with none in an oxide. It found no mode for one. Its harmonic values of the rest were 2.0% off on average and 9% at worst, and its changes between defects in one host were 8% off, with the right sign in 269 of the 270 that were over 3%. HSE06 was about 2% off, and PBEsol and RPBE 3 to 4% too low. Over both H and heavier atoms, 45 isotope shifts were 4.6% off. Most of the measured lines were read in abstracts, reviews and tables, and no mode in a gap of the host's bands was among them.", "known_error": "No larger cell was tried in this host. In silicon, a cell of this size with this k-mesh mostly gave wavenumbers up to 3% lower than one of 216 sites, and another structure for H beside Pt or Ag. Harder PAW files at 950 eV changed 115 defects' modes by 0.5% on average and 7% at most. Moving every atom changed three defects' by at most 0.2%. A mode near a band's edge can count as local in one cell and not in another, and one can be missed if it's weakly localised, above all in a gap, or if it lies mostly on a displaced neighbour. Under 1,000 cm⁻¹ HSE06's values, which come from its forces, are now and then rough. ", "definitions": "A local mode here lies outside the perfect crystal's phonon bands (over 1% above their top, or in a gap and 2.5% clear of them), and has at least 30% of its kinetic energy on the light atoms and their neighbours. The defect's other atoms may have modes of their own, which are given apart, and only where they were calculated and lie over 2% above the bands. The point group is that of the atoms within about 3 Å of the defect, to 0.05 Å. Modes that it makes degenerate are given as one, at their mean, since the cell's shape and its k-points can split them, and can lower the point group too. Wavenumbers are harmonic unless they're called anharmonic, and are for each element's commonest isotope. Whether a mode shows in infrared absorption or Raman scattering isn't calculated. A light atom's force constants and own wavenumbers are with every other atom held, along its three principal axes, and aren't lines of a spectrum. Its quartiles are those of the wavenumbers among which its kinetic energy along that axis is shared once all atoms move. Inside the host's bands these are rough, since they rest mostly on the perfect crystal's force constants, and are no sharp lines. A small v is a vacancy.", "notes": ["In the search this charge was stable over less than 0.15 eV of Fermi levels in HSE06 and not stable in r²SCAN, so it may not occur in equilibrium.", "In the search r²SCAN preferred a somewhat different structure, so in r²SCAN this one may be metastable."], "structure_in_r²SCAN": {"shape": "One N lies between the sites, with 1 Ga at 1.86 Å and 2 As at 1.90 Å.", "point_group": "Cs", "atoms_Å": {"N#1": "0.000 0.000 0.000", "Ga#2": "-1.832 0.211 -0.212", "As#3": "0.609 -0.991 -1.508", "As#4": "0.610 1.507 0.992"}, "largest_force_left_eV/Å": 0.009}, "electrons_in_r²SCAN": {"net_spin_μB": 0, "least_gap_within_one_spin_at_the_k_point_eV": 1.19, "energies_of_other_net_spins_above_it_unrelaxed_with_64_sites_and_one_k_point_eV": {"2 μB": 1.22}}, "top_of_the_host's_phonon_bands_in_r²SCAN": "285 cm⁻¹, from the force constants of a perfect cell of 216 sites. Those lack the long-range field of the longest longitudinal optical waves, which may lie higher, or in a gap. Without that field a gap among the optical bands can also close, and a mode in it then isn't listed.", "local_modes": [{"r²SCAN_wavenumber_cm⁻¹": 695, "degeneracy": 1, "lies": "144% above the host's phonon bands", "motion": "It mainly stretches Ga#2–N#1.", "shares_of_its_kinetic_energy": {"N#1": 0.89, "Ga#2": 0.1}, "moves_for_a_longest_of_1": {"N#1": "1.00 -0.01 0.01", "Ga#2": "-0.15 0.02 -0.02"}, "changes_of_bonds_with_those_moves": {"N#1–Ga#2": 1.14, "N#1–As#3": -0.34, "N#1–As#4": -0.34}, "direction_of_N#1's_move": "1° from a ⟨100⟩ direction", "isotopes_in_r²SCAN": [{"change": "¹⁵N in place of ¹⁴N at N#1", "wavenumber_cm⁻¹": 674, "shift_cm⁻¹": -20.8}], "by_method_with_64_sites_and_one_k_point_cm⁻¹": {"r²SCAN": 689, "HSE06": 714, "PBEsol": 660, "RPBE": 638}, "methods'_range_as_%_of_their_mean": 11.2}, {"r²SCAN_wavenumber_cm⁻¹": 638, "degeneracy": 1, "lies": "124% above the host's phonon bands", "shares_of_its_kinetic_energy": {"N#1": 0.9, "As#4": 0.05, "As#3": 0.05}, "moves_for_a_longest_of_1": {"N#1": "0.00 -0.71 -0.71", "As#3": "-0.04 0.05 0.08", "As#4": "0.04 0.08 0.05"}, "changes_of_bonds_with_those_moves": {"N#1–As#3": -1.03, "N#1–As#4": 1.03}, "direction_of_N#1's_move": "0° from a ⟨110⟩ direction", "isotopes_in_r²SCAN": [{"change": "¹⁵N in place of ¹⁴N at N#1", "wavenumber_cm⁻¹": 618, "shift_cm⁻¹": -19.4}], "by_method_with_64_sites_and_one_k_point_cm⁻¹": {"r²SCAN": 645, "HSE06": 703, "PBEsol": 637, "RPBE": 610}, "methods'_range_as_%_of_their_mean": 14.4}, {"r²SCAN_wavenumber_cm⁻¹": 300, "degeneracy": 1, "lies": "5% above the host's phonon bands, but so near them that the longest longitudinal optical waves, which the cell lacks, may reach it", "shares_of_its_kinetic_energy": {"As#4": 0.21, "As#3": 0.21, "Ga#2": 0.19, "N#1": 0.19}, "moves_for_a_longest_of_1": {"N#1": "-0.20 -0.69 0.69", "Ga#2": "-0.46 0.00 0.00", "As#3": "0.30 0.01 -0.34", "As#4": "0.30 0.34 -0.01"}, "changes_of_bonds_with_those_moves": {"N#1–Ga#2": 0.41, "N#1–As#3": 0.61, "N#1–As#4": 0.61}, "isotopes_in_r²SCAN": [{"change": "¹⁵N in place of ¹⁴N at N#1", "wavenumber_cm⁻¹": 298, "shift_cm⁻¹": -1.8}], "by_method_with_64_sites_and_one_k_point_cm⁻¹": {"r²SCAN": 300, "HSE06": 302, "PBEsol": 302, "RPBE": 312}, "methods'_range_as_%_of_their_mean": 3.9}], "light_atoms_in_r²SCAN": [{"atom": "N#1", "neighbours_Å": {"Ga#2": 1.857, "As#3": 1.904, "As#4": 1.904}, "principal_axes": [{"axis": "-1.00 0.01 0.00", "force_constant_eV/Å²": 22.2, "own_wavenumber_cm⁻¹": 656, "quartiles_cm⁻¹": [700, 700, 700]}, {"axis": "0.00 0.71 0.71", "force_constant_eV/Å²": 19.0, "own_wavenumber_cm⁻¹": 607, "quartiles_cm⁻¹": [640, 640, 640]}, {"axis": "0.01 0.71 -0.71", "force_constant_eV/Å²": 2.34, "own_wavenumber_cm⁻¹": 213, "quartiles_cm⁻¹": [190, 190, 240]}]}], "bonds_by_method_with_64_sites_and_one_k_point_Å": {"N#1–Ga#2": {"r²SCAN": 1.859, "HSE06": 1.845, "PBEsol": 1.861, "RPBE": 1.88}}, "host_crystal": {"primitive_cell_Å": ["2.8340 -2.8341 0.0000", "-2.8340 0.0000 -2.8340", "2.8340 2.8341 0.0000"], "supercell_matrices": {"64 sites": [[2, 4, 2], [2, 0, 2], [2, 0, -2]]}}, "run_times": ["r²SCAN relaxation, force constants and local modes, in VASP, in the small cell, on a 2×2×2 k-mesh (65 atoms): 4,474 s on 32 vCPUs (AMD EPYC).", "r²SCAN relaxation and displacements, in VASP, in the small cell (65 atoms): 2,144 s on 16 vCPUs (AMD EPYC).", "HSE06 relaxation and displacements, in VASP, in the small cell (65 atoms): 2,562 s on 32 vCPUs (AMD EPYC).", "PBEsol relaxation and displacements, in VASP, in the small cell (65 atoms): 801 s on 16 vCPUs (AMD EPYC).", "RPBE relaxation and displacements, in VASP, in the small cell (65 atoms): 1,394 s on 16 vCPUs (Intel Xeon).", "r²SCAN single point at another spin, in VASP, in the small cell (65 atoms): 132 s on 32 vCPUs (Intel Xeon)."]}